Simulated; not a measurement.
{"material": "P6₃/mmc InSe(0001) on Pn-3m SiC₂N₄(100)", "family": "junctions of semiconductors and insulators", "design": {"substrate": "SiC2N4", "film": "InSe", "fit": 1}, "method": "One abrupt interface between two stoichiometric slabs in vacuum, at 0 K, with the film strained to the substrate. Indices are on the axes of each space group's standard setting. Each crystal was relaxed beforehand in r²SCAN+rVV10 in VASP. The learned potential PET-MAD ranked its faces and endings, and with D3 chose the arrangement, and but for magnetic metals and some other magnets set the film's thinning and inner displacements and each slab's far face, which DFT holds as they are. r²SCAN+rVV10 in our DFT code (PAW, 480 eV, dipole correction) relaxed up to 6 Å on each side of the interface, and the same atoms of each slab alone, for up to three pairs of endings. The values are those of the pair with the highest work of separation less the cost of its two cuts, which is the potential's less what the bare slabs gain in DFT. That pair's bare substrate is then looked up in a table, made once beforehand, of the slabs that this library's calculations relaxed for the same cut of that face. The lowest in the same cell and on the same k-mesh is taken, unless one on another mesh, or in a smaller cell that tiles this one, is clearly lower. Any with more paired anions is passed over. Here that gives none that is over 0.05 J/m² lower than the search's own. The bare film is the search's own, and may not be its lowest. The film is then joined to the relaxed bare substrate again, as it is wherever under 0.5 J/m² of work is left. On that build the new cell ends 0.28 J/m² below the first, so it's reported, and its positions from the learned potential are that placing's. The single points of both bare slabs are then that build's too, as are the bulk runs that line the slabs up. HSE06's edges are from an earlier build, and keep the places that they have there against the middle of r²SCAN+rVV10's gap. Band edges are those of the unstrained bulk crystals in HSE06, plus any spin–orbit shift, lined up by the atoms' potentials in each slab's middle, and followed to the interface along any field there. The spin–orbit shifts of InSe are from r²SCAN in VASP.", "check_against_measurements": {"summary": "The valence offsets were compared with published measurements on 103 pairs, whatever face was measured, and the conduction offsets on 40, many of them derived from measured gaps. They were 0.91 and 0.93 eV off (root mean square). Half of the valence offsets were within 0.38 eV, but 19 missed by over 1 eV, and the worst by 3.9 eV. Sorted afterwards, those with a face that is said to be made neutral by a partly filled plane, or with a warning of a field, did no better than predicting no change, and those with a gap of over 6 eV were about 1.2 eV off. The work and the dipole are unchecked. About a fifth of the library was added after this comparison: most of its magnets, ordered alloys and semimetals, every crystal of over 24 atoms, and those with Pr, Nd or a noble gas.", "properties": {"valence offset": {"bar": "missed, with a mean error in a change of 0.92 eV, against a bar of 0.35 and 1.76 for predicting no change", "least_change_taken_as_resolved": "0.95 eV"}, "conduction offset": {"bar": "missed, with a mean error in a change of 0.70 eV, against a bar of 0.35 and 1.42 for predicting no change", "least_change_taken_as_resolved": "0.95 eV"}}}, "warnings": ["Nothing tests how far the two crystals would react in time, or whether this interface could be grown. Other faces, endings or oxygen contents can give very different values."], "caution": "Some of these results are doubtful; see the notes after them.", "substrate": {"formula": "SiC2N4", "space_group": "Pn-3m", "lattice_lengths_A": [6.639, 6.639, 6.639], "face": "(100)", "cells_in_the_ending": 1, "outer_planes_before_relaxing": "N, C at 0.7 Å, N at 1.4 Å, Si at 2.4 Å (the cut goes through a plane of N₂, and leaves it partly filled, with N)", "on_the_relaxed_bare_face": "each element's outermost atom lies at a depth of 0.0 Å for N, 0.2 Å for C and 1.1 Å for Si", "hse06_gap_eV": 5.56, "r2scan_rvv10_gap_without_spin_orbit_coupling_eV": 4.79, "spin_orbit_coupling_included": false, "bare_ionisation_energy_eV": null, "bare_electron_affinity_eV": null}, "film": {"formula": "InSe", "space_group": "P6_3/mmc", "lattice_lengths_A": [4.026, 4.026, 16.911], "face": "(0001)", "cells_in_the_ending": 1, "outer_planes_before_relaxing": "Se, In at 1.3 Å", "on_the_relaxed_bare_face": "each element's outermost atom lies at a depth of 0.0 Å for Se and 1.3 Å for In", "note": "The lattice lengths are the unstrained crystal's, and the bare levels the strained film's.", "hse06_gap_eV": 1.12, "r2scan_rvv10_gap_without_spin_orbit_coupling_eV": 0.82, "spin_orbit_coupling_included": true, "bare_ionisation_energy_eV": 5.63, "bare_electron_affinity_eV": 4.51}, "fit": "10 cells of InSe(0001) on 3 of SiC₂N₄(100), with [1-100] along [010], in 132.2 Å² and 246 atoms; the film is strained by −1.0% and −4.8% in the plane and +1.8% along its normal", "values": {"valence_offset_eV": null, "conduction_offset_eV": null, "work_of_separation_J_per_m2": null, "shortest_distance_across_A": 2.51, "interface_dipole_eV": null, "alignment": null}, "standard_errors": {}, "definitions": {"valence_offset_eV": "The film's valence edge less the substrate's.", "conduction_offset_eV": "The film's conduction edge less the substrate's.", "work_of_separation_J_per_m2": "The energy to part the interface into two relaxed slabs, with the film still strained.", "shortest_distance_across_A": "The shortest distance between an atom of the substrate and one of the film.", "interface_dipole_eV": "How far joining raises the film's levels against the substrate's, from where a common vacuum level puts them."}, "search": ["SiC₂N₄ ends, before relaxing and in one cell of its face, in N, C at 0.7 Å, N at 1.4 Å, Si at 2.4 Å (the cut goes through a plane of N₂, and leaves it partly filled, with N)", "InSe ends, before relaxing and in one cell of its face, in Se, In at 1.3 Å"], "other_endings": [], "bonding": "shortest distance across 2.51 Å (Se–Si, the film's atom first); contacts within 1.17 times their covalent radii and 0.7 Å of both atoms' shortest: Se–Si 1.5 per nm² at 2.51–2.59 Å", "structure": {"cell_A": [[6.639, 0.0, 0.0], [0.0, 19.918, 0.0], [0.0, 0.0, 57.6]], "symbols": "N C N Si N N C C N N Si N N C C N N Si N N C C N N Si N N C C N N Si N N C C N N Si N C N N C N Si N N C C N N Si N N C C N N Si N N C C N N Si N N C C N N Si N N C C N N Si N C N N C N Si N N C C N N Si N N C C N N Si N N C C N N Si N N C C N N Si N N C C N N Si N C N Se In In Se Se In In Se Se In In Se Se In In Se Se In In Se Se In In Se Se In In Se Se In In Se Se In In Se Se In In Se Se In In Se Se In In Se Se In In Se Se In In Se Se In In Se Se In In Se Se In In Se Se In In Se Se In In Se Se In In Se Se In In Se Se In In Se Se In In Se Se In In Se Se In In Se Se In In Se Se In In Se Se In In Se Se In In Se Se In In Se", "substrate_atoms": 126, "positions_from_the_learned_potential_A": [[6.25, 0.35, 7.02], [5.96, 1.15, 7.83], [5.72, 2.09, 8.7], [4.47, 2.38, 9.65], [3.15, 1.41, 9.88], [4.36, 3.82, 10.51], [2.1, 1.26, 10.47], [5.11, 4.78, 10.65], [1.06, 1.09, 11.03], [5.75, 5.76, 10.84], [0.05, 0.04, 11.91], [5.67, 0.97, 12.84], [0.97, 5.67, 12.84], [4.98, 1.66, 13.53], [1.66, 4.98, 13.53], [4.29, 2.35, 14.23], [2.35, 4.29, 14.23], [3.32, 3.32, 15.19], [2.35, 2.35, 16.16], [4.29, 4.29, 16.16], [1.66, 1.66, 16.85], [4.98, 4.98, 16.85], [0.97, 0.97, 17.55], [5.67, 5.67, 17.55], [0.0, 0.0, 18.51], [5.67, 0.97, 19.48], [0.97, 5.67, 19.48], [4.98, 1.66, 20.17], [1.66, 4.98, 20.17], [4.29, 2.35, 20.87], [2.35, 4.29, 20.87], [3.24, 3.24, 21.85], [2.2, 2.11, 22.54], [4.05, 4.12, 23.01], [1.46, 1.38, 23.11], [4.47, 5.14, 23.5], [0.66, 0.59, 23.6], [4.87, 6.16, 24.02], [0.09, 19.05, 24.03], [0.65, 5.74, 25.55], [0.91, 4.49, 25.34], [1.16, 3.35, 25.16], [6.25, 6.99, 7.02], [5.96, 7.79, 7.83], [5.72, 8.73, 8.7], [4.47, 9.02, 9.65], [3.15, 8.05, 9.88], [4.36, 10.46, 10.51], [2.1, 7.9, 10.47], [5.11, 11.42, 10.65], [1.06, 7.73, 11.03], [5.75, 12.4, 10.84], [0.05, 6.68, 11.91], [5.67, 7.61, 12.84], [0.97, 12.31, 12.84], [4.98, 8.3, 13.53], [1.66, 11.62, 13.53], [4.29, 8.99, 14.23], [2.35, 10.92, 14.23], [3.32, 9.96, 15.19], [2.35, 8.99, 16.16], [4.29, 10.92, 16.16], [1.66, 8.3, 16.85], [4.98, 11.62, 16.85], [0.97, 7.61, 17.55], [5.67, 12.31, 17.55], [0.0, 6.64, 18.51], [5.67, 7.61, 19.48], [0.97, 12.31, 19.48], [4.98, 8.3, 20.17], [1.66, 11.62, 20.17], [4.29, 8.99, 20.87], [2.35, 10.92, 20.87], [2.99, 9.62, 21.7], [1.78, 8.52, 21.95], [3.61, 10.35, 23.15], [1.24, 7.53, 22.4], [4.41, 11.23, 23.27], [0.64, 6.59, 22.83], [5.22, 12.16, 23.39], [6.49, 6.58, 24.41], [0.67, 10.59, 24.5], [0.23, 9.42, 24.65], [6.5, 8.31, 24.8], [6.25, 13.63, 7.02], [5.96, 14.43, 7.83], [5.72, 15.37, 8.7], [4.47, 15.66, 9.65], [3.15, 14.69, 9.88], [4.36, 17.1, 10.51], [2.1, 14.54, 10.47], [5.11, 18.06, 10.65], [1.06, 14.37, 11.03], [5.75, 19.04, 10.84], [0.05, 13.32, 11.91], [5.67, 14.24, 12.84], [0.97, 18.95, 12.84], [4.98, 14.94, 13.53], [1.66, 18.26, 13.53], [4.29, 15.63, 14.23], [2.35, 17.56, 14.23], [3.32, 16.6, 15.19], [2.35, 15.63, 16.16], [4.29, 17.56, 16.16], [1.66, 14.94, 16.85], [4.98, 18.26, 16.85], [0.97, 14.24, 17.55], [5.67, 18.95, 17.55], [0.0, 13.28, 18.51], [5.67, 14.24, 19.48], [0.97, 18.95, 19.48], [4.98, 14.94, 20.17], [1.66, 18.26, 20.17], [4.29, 15.63, 20.87], [2.35, 17.56, 20.87], [3.07, 16.34, 21.77], [1.96, 15.1, 22.2], [3.71, 17.0, 23.18], [1.6, 14.12, 22.77], [4.4, 17.93, 23.49], [1.28, 13.05, 23.27], [5.07, 18.9, 23.82], [0.19, 11.97, 23.78], [1.0, 17.81, 24.51], [0.6, 16.59, 24.72], [0.31, 15.47, 24.88], [5.7, 7.31, 50.58], [4.63, 5.32, 49.25], [4.62, 5.31, 46.47], [5.69, 7.3, 45.14], [4.62, 5.31, 41.98], [5.69, 7.3, 40.65], [5.7, 7.3, 37.86], [4.63, 5.31, 36.53], [5.69, 7.3, 33.36], [4.62, 5.31, 32.04], [4.62, 5.32, 29.25], [5.69, 7.31, 27.92], [5.7, 3.32, 50.58], [4.63, 1.33, 49.25], [4.62, 1.33, 46.47], [5.69, 3.32, 45.14], [4.62, 1.33, 41.98], [5.69, 3.32, 40.65], [5.7, 3.32, 37.86], [4.63, 1.33, 36.53], [5.69, 3.32, 33.36], [4.62, 1.33, 32.04], [4.62, 1.33, 29.26], [5.69, 3.32, 27.92], [2.38, 5.32, 50.58], [1.31, 3.32, 49.25], [1.3, 3.32, 46.47], [2.37, 5.31, 45.14], [1.3, 3.32, 41.98], [2.37, 5.31, 40.65], [2.38, 5.31, 37.86], [1.31, 3.32, 36.53], [2.37, 5.31, 33.36], [1.3, 3.32, 32.04], [1.3, 3.32, 29.25], [2.37, 5.32, 27.92], [5.7, 19.26, 50.58], [4.63, 17.27, 49.25], [4.62, 17.26, 46.47], [5.69, 19.25, 45.14], [4.62, 17.26, 41.98], [5.69, 19.25, 40.65], [5.7, 19.26, 37.86], [4.63, 17.26, 36.53], [5.69, 19.26, 33.36], [4.62, 17.26, 32.04], [4.62, 17.27, 29.25], [5.69, 19.26, 27.92], [2.38, 1.33, 50.58], [1.31, 19.26, 49.25], [1.3, 19.25, 46.47], [2.37, 1.33, 45.14], [1.3, 19.25, 41.98], [2.37, 1.33, 40.65], [2.38, 1.33, 37.86], [1.31, 19.26, 36.53], [2.37, 1.33, 33.36], [1.3, 19.26, 32.04], [1.3, 19.26, 29.25], [2.37, 1.33, 27.92], [5.7, 15.28, 50.58], [4.63, 13.28, 49.25], [4.62, 13.28, 46.47], [5.69, 15.27, 45.14], [4.62, 13.28, 41.98], [5.69, 15.27, 40.65], [5.7, 15.27, 37.86], [4.63, 13.28, 36.53], [5.69, 15.27, 33.36], [4.62, 13.28, 32.04], [4.62, 13.28, 29.26], [5.69, 15.27, 27.92], [2.38, 17.27, 50.58], [1.31, 15.27, 49.25], [1.3, 15.27, 46.47], [2.37, 17.26, 45.14], [1.3, 15.27, 41.98], [2.37, 17.26, 40.65], [2.38, 17.26, 37.86], [1.31, 15.27, 36.53], [2.37, 17.26, 33.36], [1.3, 15.27, 32.04], [1.3, 15.28, 29.26], [2.37, 17.27, 27.92], [5.7, 11.29, 50.58], [4.63, 9.3, 49.25], [4.62, 9.29, 46.47], [5.69, 11.28, 45.14], [4.62, 9.29, 41.98], [5.69, 11.28, 40.65], [5.7, 11.29, 37.86], [4.63, 9.3, 36.53], [5.69, 11.29, 33.36], [4.62, 9.3, 32.04], [4.62, 9.3, 29.26], [5.69, 11.29, 27.92], [2.38, 13.28, 50.58], [1.31, 11.29, 49.25], [1.3, 11.29, 46.47], [2.37, 13.28, 45.14], [1.3, 11.28, 41.98], [2.37, 13.28, 40.65], [2.38, 13.28, 37.86], [1.31, 11.29, 36.53], [2.37, 13.28, 33.36], [1.3, 11.29, 32.04], [1.3, 11.29, 29.26], [2.37, 13.28, 27.92], [2.38, 9.3, 50.58], [1.31, 7.31, 49.25], [1.3, 7.3, 46.47], [2.37, 9.29, 45.14], [1.3, 7.3, 41.98], [2.37, 9.29, 40.65], [2.38, 9.3, 37.86], [1.31, 7.3, 36.53], [2.37, 9.3, 33.36], [1.3, 7.3, 32.04], [1.3, 7.31, 29.26], [2.37, 9.3, 27.92]], "relaxed_positions_A": [[6.25, 0.35, 7.02], [5.96, 1.15, 7.83], [5.72, 2.09, 8.7], [4.47, 2.38, 9.65], [3.15, 1.41, 9.88], [4.36, 3.82, 10.51], [2.1, 1.26, 10.47], [5.11, 4.78, 10.65], [1.06, 1.09, 11.03], [5.75, 5.76, 10.84], [0.05, 0.04, 11.91], [5.67, 0.97, 12.84], [0.97, 5.67, 12.84], [4.98, 1.66, 13.53], [1.66, 4.98, 13.53], [4.29, 2.35, 14.23], [2.35, 4.29, 14.23], [3.32, 3.32, 15.19], [2.35, 2.35, 16.16], [4.29, 4.29, 16.16], [1.66, 1.66, 16.85], [4.98, 4.98, 16.85], [0.97, 0.97, 17.55], [5.67, 5.67, 17.55], [0.0, 0.0, 18.51], [5.67, 0.97, 19.48], [0.97, 5.67, 19.48], [4.98, 1.66, 20.17], [1.66, 4.98, 20.17], [4.29, 2.35, 20.87], [2.35, 4.29, 20.87], [3.16, 3.16, 21.82], [2.05, 2.04, 22.43], [4.05, 3.95, 23.02], [1.11, 1.69, 23.09], [4.32, 5.08, 23.33], [0.12, 1.28, 23.69], [4.6, 6.21, 23.69], [-0.19, 19.68, 24.31], [0.56, 6.23, 24.85], [1.11, 5.09, 24.68], [1.64, 4.04, 24.65], [6.25, 6.99, 7.02], [5.96, 7.79, 7.83], [5.72, 8.73, 8.7], [4.47, 9.02, 9.65], [3.15, 8.05, 9.88], [4.36, 10.46, 10.51], [2.1, 7.9, 10.47], [5.11, 11.42, 10.65], [1.06, 7.73, 11.03], [5.75, 12.4, 10.84], [0.05, 6.68, 11.91], [5.67, 7.61, 12.84], [0.97, 12.31, 12.84], [4.98, 8.3, 13.53], [1.66, 11.62, 13.53], [4.29, 8.99, 14.23], [2.35, 10.92, 14.23], [3.32, 9.96, 15.19], [2.35, 8.99, 16.16], [4.29, 10.92, 16.16], [1.66, 8.3, 16.85], [4.98, 11.62, 16.85], [0.97, 7.61, 17.55], [5.67, 12.31, 17.55], [0.0, 6.64, 18.51], [5.67, 7.61, 19.48], [0.97, 12.31, 19.48], [4.98, 8.3, 20.17], [1.66, 11.62, 20.17], [4.29, 8.99, 20.87], [2.35, 10.92, 20.87], [3.07, 9.7, 21.75], [2.01, 8.48, 22.15], [3.64, 10.5, 23.15], [1.15, 7.65, 22.1], [4.25, 11.48, 23.48], [0.25, 6.84, 22.16], [4.88, 12.46, 23.86], [6.16, 6.89, 23.74], [0.46, 10.76, 24.03], [-0.09, 9.65, 24.04], [6.01, 8.59, 24.05], [6.25, 13.63, 7.02], [5.96, 14.43, 7.83], [5.72, 15.37, 8.7], [4.47, 15.66, 9.65], [3.15, 14.69, 9.88], [4.36, 17.1, 10.51], [2.1, 14.54, 10.47], [5.11, 18.06, 10.65], [1.06, 14.37, 11.03], [5.75, 19.04, 10.84], [0.05, 13.32, 11.91], [5.67, 14.24, 12.84], [0.97, 18.95, 12.84], [4.98, 14.94, 13.53], [1.66, 18.26, 13.53], [4.29, 15.63, 14.23], [2.35, 17.56, 14.23], [3.32, 16.6, 15.19], [2.35, 15.63, 16.16], [4.29, 17.56, 16.16], [1.66, 14.94, 16.85], [4.98, 18.26, 16.85], [0.97, 14.24, 17.55], [5.67, 18.95, 17.55], [0.0, 13.28, 18.51], [5.67, 14.24, 19.48], [0.97, 18.95, 19.48], [4.98, 14.94, 20.17], [1.66, 18.26, 20.17], [4.29, 15.63, 20.87], [2.35, 17.56, 20.87], [3.09, 16.36, 21.8], [2.04, 15.11, 22.32], [3.86, 17.13, 23.11], [1.46, 14.34, 23.03], [4.38, 18.13, 23.53], [0.88, 13.49, 23.69], [4.88, 19.14, 24.0], [-0.12, 12.31, 24.29], [1.07, 18.65, 24.17], [1.19, 17.42, 24.5], [1.4, 16.31, 24.82], [6.23, 8.14, 49.54], [5.16, 6.15, 48.21], [5.15, 6.15, 45.43], [6.22, 8.14, 44.1], [5.15, 6.15, 40.94], [6.22, 8.14, 39.61], [6.23, 8.14, 36.82], [5.16, 6.15, 35.49], [6.21, 8.14, 32.32], [5.14, 6.14, 31.02], [5.11, 6.09, 28.29], [6.23, 8.12, 27.05], [6.23, 4.16, 49.54], [5.16, 2.17, 48.21], [5.15, 2.16, 45.43], [6.22, 4.15, 44.1], [5.15, 2.16, 40.94], [6.22, 4.15, 39.61], [6.23, 4.16, 36.82], [5.16, 2.16, 35.49], [6.21, 4.16, 32.32], [5.14, 2.16, 31.0], [5.05, 2.17, 28.23], [6.12, 4.12, 26.94], [2.91, 6.15, 49.54], [1.84, 4.16, 48.21], [1.83, 4.15, 45.43], [2.9, 6.15, 44.1], [1.83, 4.15, 40.94], [2.9, 6.15, 39.61], [2.91, 6.15, 36.82], [1.84, 4.16, 35.49], [2.89, 6.15, 32.32], [1.82, 4.15, 30.93], [1.8, 4.15, 28.1], [2.94, 6.19, 26.9], [6.23, 20.1, 49.54], [5.16, 18.1, 48.21], [5.15, 18.1, 45.43], [6.22, 20.09, 44.1], [5.15, 18.1, 40.94], [6.22, 20.09, 39.61], [6.23, 20.09, 36.82], [5.16, 18.1, 35.49], [6.21, 20.09, 32.32], [5.15, 18.12, 31.02], [5.12, 18.08, 28.27], [6.22, 20.07, 26.86], [2.91, 2.17, 49.54], [1.84, 20.09, 48.21], [1.83, 20.09, 45.43], [2.9, 2.16, 44.1], [1.83, 20.09, 40.94], [2.9, 2.16, 39.61], [2.91, 2.16, 36.82], [1.84, 20.09, 35.49], [2.89, 2.16, 32.32], [1.82, 20.1, 30.99], [1.89, 20.13, 28.2], [2.88, 2.15, 26.79], [6.23, 16.11, 49.54], [5.16, 14.12, 48.21], [5.15, 14.11, 45.43], [6.22, 16.1, 44.1], [5.15, 14.11, 40.94], [6.22, 16.1, 39.61], [6.23, 16.11, 36.82], [5.16, 14.12, 35.49], [6.21, 16.11, 32.32], [5.14, 14.1, 31.02], [5.07, 14.19, 28.24], [6.14, 16.12, 26.92], [2.91, 18.1, 49.54], [1.84, 16.11, 48.21], [1.83, 16.1, 45.43], [2.9, 18.1, 44.1], [1.83, 16.1, 40.94], [2.9, 18.1, 39.61], [2.91, 18.1, 36.82], [1.84, 16.11, 35.49], [2.89, 18.1, 32.32], [1.83, 16.11, 30.95], [1.8, 16.11, 28.14], [2.93, 18.12, 26.92], [6.23, 12.13, 49.54], [5.16, 10.13, 48.21], [5.15, 10.13, 45.43], [6.22, 12.12, 44.1], [5.15, 10.13, 40.94], [6.22, 12.12, 39.61], [6.23, 12.12, 36.82], [5.16, 10.13, 35.49], [6.21, 12.12, 32.32], [5.15, 10.15, 31.0], [5.13, 10.12, 28.2], [6.28, 12.24, 26.79], [2.91, 14.12, 49.54], [1.84, 12.13, 48.21], [1.83, 12.12, 45.43], [2.9, 14.11, 44.1], [1.83, 12.12, 40.94], [2.9, 14.11, 39.61], [2.91, 14.12, 36.82], [1.84, 12.12, 35.49], [2.89, 14.12, 32.32], [1.82, 12.12, 30.99], [1.93, 12.14, 28.18], [2.9, 14.12, 26.81], [2.91, 10.14, 49.54], [1.84, 8.14, 48.21], [1.83, 8.14, 45.43], [2.9, 10.13, 44.1], [1.83, 8.14, 40.94], [2.9, 10.13, 39.61], [2.91, 10.13, 36.82], [1.84, 8.14, 35.49], [2.89, 10.13, 32.32], [1.84, 8.13, 31.0], [1.89, 8.13, 28.25], [2.91, 10.13, 26.83]], "largest_force_eV_per_A": 0.038}, "notes_on_the_results": {"warnings": ["Alone, the slab of SiC₂N₄ has states deep in its gap, as a face that isn't fully reconstructed does. Its bare levels, the dipole and the work may therefore be far from a real surface's, and so may the line-up where the crystals hardly bond.", "The joined cell has rearranged, moving an atom of N in SiC₂N₄ by 4.0 Å, and another search could end elsewhere.", "Alone, the slab of SiC₂N₄ has rearranged, moving an atom of N by 3.5 Å. Its bare levels are that slab's, and the work is measured against it.", "In the joined cell, through much of the slab of SiC₂N₄, some distances between neighbours have changed by about 1.1 Å beyond any strain, so it may no longer have the structure that is named.", "The comparison with measurements had each search's own bare slabs and joined cell, so it doesn't test a work that is found this way."], "why_null": "Values of bare_ionisation_energy_eV, bare_electron_affinity_eV, valence_offset_eV, conduction_offset_eV, work_of_separation_J_per_m2, interface_dipole_eV and alignment that aren't known to be sound are left out."}, "run_times": ["structure search with the learned potential PET-MAD and D3 (246 atoms): 755 s on 16 vCPUs (AMD EPYC).", "r²SCAN+rVV10 potentials and edges of a bulk crystal in our DFT code, 2 runs (8 to 14 atoms): 5 to 8 s each on 16 vCPUs (AMD EPYC, Intel Xeon).", "HSE06 band edges of a bulk crystal in our DFT code, 2 runs (8 to 14 atoms): 7 to 14 s each on 16 vCPUs (AMD EPYC, Intel Xeon).", "r²SCAN+rVV10 relaxation of a slab in our DFT code, 2 runs (246 atoms): 1,138 to 3,824 s each on 60 vCPUs (Intel Xeon).", "r²SCAN+rVV10 single point of a slab in our DFT code (246 atoms): 436 s on 60 vCPUs (Intel Xeon).", "r²SCAN+rVV10 relaxation of a slab in our DFT code, 2 runs (120 to 126 atoms): 383 to 614 s each on 16 vCPUs (Intel Xeon).", "r²SCAN+rVV10 single point of a slab in our DFT code, 2 runs (120 to 126 atoms): 136 to 320 s each on 16 vCPUs (Intel Xeon).", "r²SCAN+rVV10 single point of a slab in our DFT code, 2 runs (246 atoms): 549 to 648 s each on 32 vCPUs (Intel Xeon).", "r²SCAN+rVV10 single point of a slab in our DFT code (126 atoms): 157 s on 8 vCPUs (Intel Xeon).", "r²SCAN+rVV10 single point of a slab in our DFT code (120 atoms): 526 s on 16 vCPUs (Intel Xeon).", "potentials and band edges of a bulk crystal in our DFT code, in r²SCAN+rVV10, 2 runs (8 to 14 atoms): 4 to 5 s each on 16 vCPUs (AMD EPYC).", "search of a film's placings with the learned potential PET-MAD and D3 (246 atoms): 261 s on 16 vCPUs (AMD EPYC).", "r²SCAN+rVV10 relaxation of a slab in our DFT code, 2 runs (246 atoms): 636 to 2,738 s each on 60 vCPUs (AMD EPYC).", "HSE06 band edges of SiC₂N₄, at listed points and over the zone, in our DFT code (14 atoms): 13 s on 16 vCPUs (AMD EPYC).", "HSE06 band edges of InSe, at listed points and over the zone, in our DFT code (8 atoms): 12 s on 16 vCPUs (Intel Xeon)."]}